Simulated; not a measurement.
{"property": "nucleation of a metal on a surface: a small cluster, flat against heaped", "metal": "Re", "atoms": 4, "substrate": "bare β-Mo₂N(001)", "series": ["Re clusters on bare β-Mo₂N(001), by the number of atoms", "Clusters of 4 atoms on bare β-Mo₂N(001), by the metal", "Clusters of 4 Re atoms, by the substrate"], "slab": "The slab was cut from the bulk crystal, with 4 atomic layers. The lowest 2 are held at the bulk's places. Its cell has 96 atoms. In r²SCAN+rVV10 this slab is slightly lower with weak magnetic moments, which may be an artefact of the functional.", "method": "Plane-wave PAW DFT, with a dipole correction, a 3×3 k-mesh and 0.15 eV of Gaussian smearing, from which the energies are extrapolated to none. PBEsol (cutoff 510 eV) chose the structures. r²SCAN+rVV10 (510 eV) and RPBE (510 eV) relaxed those again wherever they give a value, with no wider search. All are on r²SCAN+rVV10's lattice. In the DFT code each final energy had a search for lower electronic states with collinear spins, which doesn't try every magnetic order. There is no spin–orbit, zero-point or thermal term, and no vibrations were calculated. The free atom is in each method's lowest state, which needn't be the real atom's.", "search": "The learned potentials PET-MAD-S v1.6.0 and PET-OMat-S v1.0.0 (with D3) and a third one relaxed 510 random, grown and altered starts, and any that split or came within 4.3 Å of its periodic image was dropped. PBEsol at 450 eV on a 2×2 k-mesh shifted off Γ began to relax 21 of their low structures, and went on with 7, of which 3 had the full settings. A potential also chose some of the relaxations' steps, but every structure here ends on DFT's own forces (at most 0.06 eV/Å, or 0.08 in the other relaxed methods).", "definitions": "A cluster is heaped if an atom sits on top of others, or stands over 1.2 Å above one and clearly further from the slab, so an upright one counts. Any other is called flat, and can be tilted, puckered or even three-dimensional. Either may be a saddle. One under which a bond of the slab has parted counts apart, as reacted. Reactions, alloying and defects weren't searched for. But for their difference, the energies are of the lower of flat and heaped, and a positive binding is a gain.", "known_errors": "This method missed our own marks against measurements. In r²SCAN+rVV10, dimers' binding on metals had a median error of 47% (0.09 eV; always guessing the measured median gives 34%), too strong in 6 of 14, with the right sign in 10 of 11 changes over 0.1 eV. Lone atoms' binding, nearly all on metals, had a median error of 26% (0.53 eV; always guessing the measured median gives 15%), too strong in 21 of 26, with the right sign in 48 of 62 changes over 0.1 eV. Whether the flat cluster of six is the lower gave the observed wetting in 50 of 59 pairs, and wrongly said 'wets' in 9 and 'does not wet' in 0, while guessing that metals alone are wetted gets 50. No nitride, silica or passivated face was among these. A search of twice the effort from another seed, on 25 random pairs of this sort, ended over 0.1 eV lower for 8 of 129 structures and as much higher for 1 (by at most 1.2 eV, or 11% of that one's binding against free atoms). It found 6 forms that the first hadn't, and missed 3. With a denser mesh (and a metal one layer thicker) or a wider sheet, the binding per atom of 12 clusters of four against free atoms moved by at most 0.09 eV (2%). Heaped less flat moved by at most 0.11 eV (10% of its mean size), but for one case whose new search missed the lowest heap, by 2.0 eV.", "doubts": ["Some of these results are doubtful; see the notes after them."], "energies_eV": {"heaped less flat, for the whole cluster (positive if flat is lower)": {"PBEsol": 0.83, "RPBE": 0.47}, "binding per atom, against lone adatoms": {"PBEsol": 0.88, "r²SCAN+rVV10": 0.9, "RPBE": 0.9}, "binding of the last atom, against a lone adatom": {"PBEsol": 1.56, "r²SCAN+rVV10": 1.62, "RPBE": 1.7}, "energy per atom over the bulk metal": {"PBEsol": 1.87, "r²SCAN+rVV10": 1.94, "RPBE": 1.86}, "binding per atom, against free atoms": {"PBEsol": 6.91, "r²SCAN+rVV10": 6.02, "RPBE": 5.19}, "binding against two clusters, of 2 and 2 atoms": {"PBEsol": 2.43, "r²SCAN+rVV10": 2.3}}, "agreement_on_the_sign": {"heaped less flat, for the whole cluster (positive if flat is lower)": "all 2 methods agree", "binding per atom, against lone adatoms": "all 3 methods agree"}, "changes_of_form": ["In r²SCAN+rVV10 the heaped cluster became flat."], "reacted_over_the_lowest_intact_in_PBEsol_eV": -1.84, "structures_in_PBEsol": {"surface_cell_ang": [[12.01, 0.0], [0.0, 12.01]], "flat": {"shape": "planar", "raised_atoms": 0, "distances_between_neighbours_ang": [2.41, 2.41, 2.41, 2.41, 3.14], "each_atom's_nearest_in_the_slab_ang": ["N 2.01", "Mo 2.60, Mo 2.67, Mo 2.67, Mo 2.90", "N 2.01", "Mo 2.60, Mo 2.67, Mo 2.67, Mo 2.89"], "heights_over_the_clean_slab's_highest_atom_but_H_ang": [1.62, 1.39, 1.62, 1.39], "largest_move_of_a_slab_atom_but_H_ang": 0.3, "bader_charge_e": -0.35, "atoms'_Hirshfeld_moments_muB": [0.0, 0.0, 0.0, 0.0], "moment_of_the_cell_muB": 0.0, "work_function_eV": 4.53, "binding_within_the_cluster_lifted_off_and_frozen_eV": 14.1, "binding_of_that_frozen_cluster_to_the_slab_eV": 13.55, "distance_to_its_periodic_image_ang": 9.6, "atoms_from_its_middle_ang": ["Re -1.11 1.11 0.11", "Re 1.28 1.28 -0.11", "Re 1.11 -1.11 0.11", "Re -1.28 -1.28 -0.11"], "nearest_slab_atoms_ang": ["N 1.58 -1.57 -1.79", "N -1.57 1.57 -1.79", "Mo 0.00 0.00 -1.99", "Mo -3.05 -0.13 -1.75", "Mo -0.12 -3.05 -1.75", "Mo 0.13 3.05 -1.75", "Mo 3.05 0.13 -1.75", "Mo -2.95 -2.96 -1.78", "Mo 2.96 2.96 -1.78", "Mo -3.01 3.01 -1.87", "Mo 3.02 -3.01 -1.87"]}, "heaped": {"shape": "three-dimensional", "raised_atoms": 1, "distances_between_neighbours_ang": [2.31, 2.48, 2.48, 2.57, 2.57], "each_atom's_nearest_in_the_slab_ang": ["Mo 2.46, Mo 2.60, Mo 2.61", "Mo 2.46, Mo 2.60, Mo 2.61", "N 2.02", "Mo 3.48"], "heights_over_the_clean_slab's_highest_atom_but_H_ang": [1.31, 1.31, 1.56, 3.06], "largest_move_of_a_slab_atom_but_H_ang": 0.44, "bader_charge_e": -0.5, "atoms'_Hirshfeld_moments_muB": [0.0, 0.0, 0.0, 0.0], "moment_of_the_cell_muB": 0.0, "work_function_eV": 4.15, "binding_within_the_cluster_lifted_off_and_frozen_eV": 12.46, "binding_of_that_frozen_cluster_to_the_slab_eV": 14.36, "distance_to_its_periodic_image_ang": 9.5, "atoms_from_its_middle_ang": ["Re 0.90 1.59 -0.50", "Re -1.59 -0.90 -0.50", "Re 0.97 -0.97 -0.25", "Re -0.28 0.28 1.25"], "nearest_slab_atoms_ang": ["N 1.17 -1.17 -2.24", "Mo -0.34 0.34 -2.23", "Mo -0.35 3.28 -2.04", "Mo -3.28 0.35 -2.04", "Mo -0.50 -2.71 -2.03", "Mo 2.71 0.50 -2.03", "Mo 2.56 3.32 -2.05", "Mo -3.32 -2.56 -2.05", "Mo 2.65 -2.65 -2.17", "N -2.03 2.03 -1.94"]}, "reacted": {"shape": "three-dimensional", "distances_between_neighbours_ang": [2.35, 2.44, 2.44, 2.66, 2.66, 3.16], "each_atom's_nearest_in_the_slab_ang": ["Mo 2.52, Mo 2.54, Mo 2.54", "N 1.92", "N 1.92", "Mo 3.68"], "heights_over_the_clean_slab's_highest_atom_but_H_ang": [1.06, 1.25, 1.26, 2.96], "slab_bonds_parted": {"Mo–N": 6}, "largest_move_of_a_slab_atom_but_H_ang": 1.79, "bader_charge_e": 0.01, "atoms'_Hirshfeld_moments_muB": [0.0, 0.0, 0.0, 0.0], "moment_of_the_cell_muB": 0.0, "work_function_eV": 4.02, "distance_to_its_periodic_image_ang": 9.4, "atoms_from_its_middle_ang": ["Re -1.00 -1.00 -0.57", "Re -0.61 1.63 -0.38", "Re 1.63 -0.61 -0.38", "Re -0.01 -0.01 1.32"], "nearest_slab_atoms_ang": ["N -0.94 3.51 -0.54", "N 3.51 -0.94 -0.54", "Mo 0.70 0.70 -2.21", "Mo -2.49 -2.49 -1.94", "Mo -2.57 0.53 -1.86", "Mo 0.53 -2.57 -1.86", "Mo 0.62 3.66 -1.87", "Mo 3.66 0.62 -1.87", "Mo 3.65 -2.33 -1.86", "Mo -2.33 3.65 -1.87", "Mo -0.96 -0.96 -3.68", "N -0.96 -4.08 -1.68", "N -4.08 -0.96 -1.68"]}}, "lone_adatom": {"binding_against_the_free_atom_eV": {"PBEsol": 6.03, "r²SCAN+rVV10": 5.12, "RPBE": 4.29}, "in_PBEsol": {"each_atom's_nearest_in_the_slab_ang": ["Mo 2.47, Mo 2.47, Mo 2.52, Mo 2.52"], "heights_over_the_clean_slab's_highest_atom_but_H_ang": [1.04], "largest_move_of_a_slab_atom_but_H_ang": 0.12, "bader_charge_e": -0.48, "atoms'_Hirshfeld_moments_muB": [0.0], "moment_of_the_cell_muB": 0.0, "work_function_eV": 3.89}}, "free_atom's_unpaired_electrons": {"PBEsol": 5.0, "r²SCAN+rVV10": 5.0, "RPBE": 5.0}, "bulk_metal_cohesive_energy_eV": {"PBEsol": 8.79, "r²SCAN+rVV10": 7.96, "RPBE": 7.05}, "clean_slab_in_PBEsol": {"work_function_eV": 3.91}, "other_runs": "Those of the lone adatom, the clean slab and the other references are in this pair's record of two atoms, and each smaller cluster's in its own.", "notes_on_the_results": {"doubts": ["With 1, 2, 3 and 4 Re a reacted structure lies lower in PBEsol, so the intact ones that the energies use are only metastable.", "The clean slab is magnetic in r²SCAN+rVV10, which may be an artefact, and the energies there include whatever of that magnetism the metal quenches."]}, "run_times": ["relaxations with a learned potential, and not DFT, 5 runs (100 atoms): 1 to 11 s each on one shared H100.", "search for a cluster's structures on the learned potential PET-MAD-S v1.6.0 (100 atoms): 1,044 s on 8 vCPUs (AMD EPYC).", "search for a cluster's structures on the learned potential PET-OMat-S v1.0.0 (100 atoms): 394 s on 8 vCPUs (Intel Xeon).", "PBEsol points of a first look at a cluster, in the DFT code, 9 runs (100 atoms): 122 to 192 s each on 16 vCPUs (AMD EPYC, Intel Xeon).", "PBEsol points of a first look at a cluster (first steps chosen on PET-MAD-S v1.6.0, corrected to them), in the DFT code, 5 runs (100 atoms): 169 to 720 s each on 16 vCPUs (AMD EPYC, Intel Xeon).", "PBEsol points of a first look at a cluster (first steps chosen on PET-OMat-S v1.0.0, corrected to them), in the DFT code, 7 runs (100 atoms): 131 to 300 s each on 16 vCPUs (AMD EPYC, Intel Xeon).", "PBEsol points that relax a cluster (first steps chosen on PET-OMat-S v1.0.0, corrected to them), in the DFT code, 4 runs (100 atoms): 153 to 494 s each on 8 vCPUs (AMD EPYC, Intel Xeon).", "PBEsol points that relax a cluster, in the DFT code (100 atoms): 109 s on 8 vCPUs (Intel Xeon).", "PBEsol points that relax a cluster (first steps chosen on PET-MAD-S v1.6.0, corrected to them), in the DFT code, 2 runs (100 atoms): 280 to 714 s each on 8 vCPUs (AMD EPYC, Intel Xeon).", "PBEsol points that relax a cluster, with the search for lower states, in the DFT code (100 atoms): 454 s on 32 vCPUs (AMD EPYC).", "PBEsol points that relax a cluster, with the search for lower states (first steps chosen on PET-MAD-S v1.6.0, corrected to them), in the DFT code (100 atoms): 932 s on 32 vCPUs (Intel Xeon).", "PBEsol points that relax a cluster, with the search for lower states (first steps chosen on PET-OMat-S v1.0.0, corrected to them), in the DFT code (100 atoms): 568 s on 32 vCPUs (Intel Xeon).", "r²SCAN+rVV10 points that relax a cluster, with the search for lower states, in the DFT code (100 atoms): 1,624 s on 32 vCPUs (Intel Xeon).", "RPBE points that relax a cluster, with the search for lower states, in the DFT code (100 atoms): 523 s on 32 vCPUs (AMD EPYC).", "PBEsol single points of a cluster lifted off its slab, with the search for lower states, in the DFT code, 2 runs (4 atoms): 127 to 199 s each on 8 vCPUs (Intel Xeon).", "r²SCAN+rVV10 points that relax a cluster, with the search for lower states (first steps chosen on PET-MAD-S v1.6.0, corrected to them), in the DFT code (100 atoms): 2,304 s on 32 vCPUs (AMD EPYC).", "RPBE points that relax a cluster, with the search for lower states (first steps chosen on PET-MAD-S v1.6.0, corrected to them), in the DFT code (100 atoms): 1,715 s on 32 vCPUs (Intel Xeon)."]}